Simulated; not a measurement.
{"formula": "ScMgPd", "space_group": "Cmcm", "property": "orbital make-up of the electronic states", "method": {"name": "r²SCAN, with Löwdin's projections of the states", "program": "our DFT code", "known_error": "In our tests on 61 crystals, our DFT code and VASP agreed within 0.05 eV on a centre and 1 point on a share nine times in ten, but another choice of orbitals often changes a share by 10 to 60% of itself, and typically moves a centre by 0.1 eV, or by 0.3 for an early metal's d and 0.7 for a metal's p."}, "notes": ["Our DFT code projects the states on free atoms' orbitals, made orthogonal by Löwdin's method, and our own script averages over energy, so counts and shares are approximate.", "A shell's centre is the mean energy of the middle 80% of its filled states, over all its element's atoms, and its marks are the means around their 10% and 90% points. Its count includes its share of the bonds, so a formally empty shell has one too.", "Energies are from the Fermi level, and states are counted down to −12 eV, or −17 for Sc 3d. A shell may have gaps between its marks, so its centre is a mean and needn't be a level. Weight in a distant band can pull a mark far out, and the centre too.", "Densities of states are of both spins, and are converged to about 5%, except beside narrow peaks and in dips. Those at the Fermi level are averaged over about 0.1 eV, so beside a steep edge they take in its tail.", "The rest of the states lies in shells that aren't named, such as most elements' outer s, or in no orbital, as between the atoms. Most metals' empty p shells aren't projected on, so their neighbours' counts and shares take in part of that weight.", "The d shell of Sc is wide enough to take in part of the neighbours' states, so its weight in the filled states and at the Fermi level can be too high."], "structure": {"cell": {"a": 4.393, "b": 9.184, "c": 5.641}, "sites": [["Sc", "4c", 0, 0.2999, 0.25], ["Mg", "4a", 0, 0, 0], ["Pd", "4c", 0, 0.6085, 0.25]], "relaxed_in": "r²SCAN", "starting_structure": "a guess, made by putting other elements into another crystal's structure, and relaxing or resizing it with learned potentials"}, "values": {"filled_shells": {"Sc 3d": {"electrons_per_atom": 1.8, "centre_eV": -1.78, "lower_mark_eV": -4.1, "upper_mark_eV": -0.2}, "Pd 4d": {"electrons_per_atom": 9.4, "centre_eV": -3.51, "lower_mark_eV": -4.2, "upper_mark_eV": -2.7}}, "states_at_the_fermi_level_per_eV_per_atom": 0.68, "mean_states_per_eV_per_atom_in_ranges_from_the_fermi_level": {"−1.5 to 0 eV": 0.49, "−0.3 to 0 eV": 0.67, "0 to 0.3 eV": 0.66, "0 to 1.5 eV": 0.76}, "shares_at_the_fermi_level_percent": {"Sc 3d": 55, "Pd 4d": 5, "the rest": 39}, "states_at_the_fermi_level_per_eV_per_atom_of_its_element": {"Sc 3d": 1.14, "Pd 4d": 0.11}}, "ground_state": {"method": "r²SCAN", "program": "our DFT code", "energy_above_hull_meV_per_atom": 2, "magnetic_order": "none"}, "notes_on_the_results": {"notes": ["Within 1.5 eV of the Fermi level the density of states, per eV and atom and averaged over about 0.1 eV, is highest (1.14) at +1.05 eV. Within 1.5 eV of the Fermi level it is lowest (0.37) at the lower end of that range."]}, "run_times": {"this_property": ["Our DFT code, r²SCAN single point with density of states (6 atoms, 567 k-points, 3,468-point k-mesh for the density of states): 20 s on 16 vCPUs (AMD EPYC)."]}}